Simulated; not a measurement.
{"title": "S dissolved in IrO₂, between its sites and at its vacancies", "series": ["Light impurities in IrO₂, at Ir vacancies", "Light impurities in IrO₂, at O vacancies", "Light impurities in IrO₂, between the sites", "S in conducting borides, oxides and phosphides, at vacancies", "S in conducting borides, oxides and phosphides, between the sites"], "method": "Plane-wave PAW DFT in VASP 6.6.1, in a neutral periodic cell of the ideal crystal, of fixed size, with no spin–orbit coupling. The supercells have no spin, though PBEsol tested the guest's main structures for a moment. The learned potentials PET-MAD-S 1.6 and PET-OMat-S 1.0 proposed structures and shaped the optimiser's steps, and give none of the values. r²SCAN relaxed them with quicker settings: a coarse 2×2×2 k-mesh, a smearing of 0.2 eV, a cutoff of 400 eV, and softer PAW datasets, some with fewer semicore shells. Those also gave the guest's force constants, by central differences with the host held still. Its final energies are single points at 500 eV, with the recommended or harder datasets, on a 5×5×5 mesh in the coarse mesh's density (Harris's energy), extrapolated from a smearing of 0.1 eV to none. For those each structure was given any symmetry that it had within 0.1 Å, and stretched to those datasets' lattice, which was relaxed at 800 eV. r²SCAN+rVV10, PBEsol and RPBE gave single points at those structures on the coarse mesh, stretched to each one's own lattice (for r²SCAN+rVV10 only to first order, by the pressure), and take r²SCAN's correction for the mesh and its force constants. Each relaxed its own gases and elements.", "search": "Each potential relaxed the guest from starts all over the crystal and within 2.8 Å of each vacancy, and shook the lowest forms. Forms with a neighbour of another element in the vacancy, and the guest at that neighbour's site, were also sought. r²SCAN screened the unlike low ones by single points, and relaxed the likeliest. A lower form can be missed, and the guest meets no other defect or guest. Twenty random cases were searched again, harder and from another seed but with the same potentials. They gave no lower interstitial, and one trap that was 0.04 eV lower. ", "definitions": "A solution energy is that of putting one guest atom in the crystal, in the lowest form found, and is positive where that costs energy. It's static unless it has the zero-point energies, of the guest and the gas alone. At a vacancy the guest may take the empty site or lie beside it, and the removed atom joins its own pure element (face-centred cubic Ir; O₂ gas), so those energies are lower in a crystal that is poor in that element, and the sites are not for one equilibrium. A binding energy is that gained when an interstitial guest meets a vacancy that is already there. A solubility is the guests per host atom in equilibrium with 1 bar of each named gas, for an ideal gas and guests that don't meet. Above about −2 it only says how far the guest's activity must fall for the solution to be dilute, and any compound that the guest forms with the host would cap it. Values at a temperature count the guest's own harmonic vibrations and its equivalent places, but not the host's vibrations, expansion, melting or changes of phase, which can be worth a decade or two. A relaxation volume is the defect's swelling of the crystal at a fixed shape: the rise in the cell's pressure times its volume, over the bulk modulus for an even scaling of the perfect crystal. A free crystal's can differ much where the crystal is anisotropic or its atoms shift under pressure, and a small one even in sign. The strain energy is roughly what the even swelling would release, and hasn't been taken off.", "known_errors": "We found no sound measurement for this sort of guest and host, so these values are unchecked. In tests, a still finer mesh moved solution and binding energies by up to 0.07 eV (6%) in eight cases, harder datasets at 600 eV by up to 0.04 eV (1%) in six, and a self-consistent density moved five solution energies by up to 0.03 eV (1%). Seventeen metals' vacancies were within 3% of a second program's. The fine mesh's own correction can be 0.6 eV (20 to 60%), so the other methods, which borrow it, aren't wholly independent. The cell's size wasn't tested. Relaxation volumes come from the coarse mesh, and were up to 12% off for five interstitials, and probably about 20% for copper's vacancy, though one doubtful test gave 50%.", "host": {"name": "IrO₂", "structure": "rutile", "space_group": "P4_2/mnm (136)", "r²SCAN lattice constants, Å": [4.505, 4.505, 3.177], "r²SCAN bulk modulus, under a uniform stretch with no relaxation, GPa": 307, "supercell": "144 sites, about 13 Å or more from their images", "formation energy, eV per atom": {"r²SCAN": -0.89, "r²SCAN+rVV10": -0.94, "PBEsol": -0.85, "RPBE": -0.58}, "r²SCAN mean Bader charges, e": {"Ir": 1.75, "O": -0.87}}, "forms": {"as an interstitial": {"solution energy, eV": {"from S₂ gas": {"static": {"r²SCAN": 3.73, "r²SCAN+rVV10": 3.5, "PBEsol": 3.3, "RPBE": 3.87}, "with zero-point energies": {"r²SCAN": 3.81, "r²SCAN+rVV10": 3.58, "PBEsol": 3.38, "RPBE": 3.95}}, "from H₂S, leaving H₂": {"static": {"r²SCAN": 4.55, "r²SCAN+rVV10": 4.32, "PBEsol": 4.27, "RPBE": 4.64}, "with zero-point energies": {"r²SCAN": 4.51, "r²SCAN+rVV10": 4.28, "PBEsol": 4.24, "RPBE": 4.61}}}, "agreement": "r²SCAN, r²SCAN+rVV10, PBEsol and RPBE put the static solution energy from S₂ gas from 3.30 to 3.87 eV, a spread of 15% of r²SCAN's value.", "log₁₀ of the solubility in this form": {"under S₂": {"100 °C": {"r²SCAN": -56.5, "r²SCAN+rVV10": -53.4, "PBEsol": -50.7, "RPBE": -58.4}, "400 °C": {"r²SCAN": -33.8, "r²SCAN+rVV10": -32.0, "PBEsol": -30.6, "RPBE": -34.8}, "800 °C": {"r²SCAN": -23.2, "r²SCAN+rVV10": -22.1, "PBEsol": -21.2, "RPBE": -23.8}}, "under H₂S and H₂": {"100 °C": {"r²SCAN": -64.4, "r²SCAN+rVV10": -61.3, "PBEsol": -60.7, "RPBE": -65.7}, "400 °C": {"r²SCAN": -37.1, "r²SCAN+rVV10": -35.4, "PBEsol": -35.0, "RPBE": -37.8}, "800 °C": {"r²SCAN": -24.3, "r²SCAN+rVV10": -23.2, "PBEsol": -23.0, "RPBE": -24.8}}}, "r²SCAN's lowest form": {"form": "The guest is on a site of O, 0.23 Å from its centre. An atom of O (1.5 Å from the guest) lies off the sites, or shares one.", "guest's nearest atoms' distances, Å": {"O": [1.55]}, "guest's Bader charge, e": 0.7, "guest's Bader volume, Å³": 11.0, "quanta of the guest's vibrations, meV": [63, 66, 75], "relaxation volume, Å³": 12.0, "strain energy of the fixed cell, eV": 0.09, "atoms around the guest (x y z from it, Å)": "O 0.91 1.25 0.00; Ir -1.67 1.33 0.00; Ir 0.73 -1.13 -1.66; Ir 0.73 -1.13 1.66; O 1.55 -2.00 0.00; O 2.26 0.15 -1.67; O 2.26 0.15 1.67; O -0.76 2.20 -1.60; O -0.76 2.20 1.60; O -2.46 0.41 -1.61; O -2.46 0.41 1.61; O -0.70 -2.48 -1.60; O -0.70 -2.48 1.60; Ir 2.91 1.16 0.00; O -0.14 -0.19 3.19; O -0.14 -0.19 -3.19; O -2.91 -1.87 0.00"}}, "at the Ir vacancy": {"lone vacancy's formation energy, eV": {"r²SCAN": 3.89, "r²SCAN+rVV10": 3.99, "PBEsol": 3.05, "RPBE": 2.29}, "solution energy, with the making of the vacancy, eV": {"from S₂ gas": {"static": {"r²SCAN": 2.36, "r²SCAN+rVV10": 2.18, "PBEsol": 1.65, "RPBE": 2.09}, "with zero-point energies": {"r²SCAN": 2.42, "r²SCAN+rVV10": 2.24, "PBEsol": 1.71, "RPBE": 2.15}}, "from H₂S, leaving H₂": {"static": {"r²SCAN": 3.18, "r²SCAN+rVV10": 3.0, "PBEsol": 2.62, "RPBE": 2.87}, "with zero-point energies": {"r²SCAN": 3.12, "r²SCAN+rVV10": 2.94, "PBEsol": 2.56, "RPBE": 2.81}}}, "binding energy, eV": {"static": {"r²SCAN": 5.26, "r²SCAN+rVV10": 5.31, "PBEsol": 4.7, "RPBE": 4.07}, "with zero-point energies": {"r²SCAN": 5.28, "r²SCAN+rVV10": 5.34, "PBEsol": 4.72, "RPBE": 4.09}}, "agreement": "r²SCAN, r²SCAN+rVV10, PBEsol and RPBE put the static binding energy from 4.07 to 5.31 eV, a spread of 24% of r²SCAN's value.", "log₁₀ of the vacancies per host atom that would trap half of the guests": {"100 °C": {"r²SCAN": -71.9, "r²SCAN+rVV10": -72.7, "PBEsol": -64.4, "RPBE": -55.8}, "400 °C": {"r²SCAN": -40.2, "r²SCAN+rVV10": -40.6, "PBEsol": -36.0, "RPBE": -31.3}, "800 °C": {"r²SCAN": -25.5, "r²SCAN+rVV10": -25.8, "PBEsol": -22.9, "RPBE": -19.9}}, "in r²SCAN": {"form": "The guest is on a site of Ir, 0.39 Å from its centre.", "guest's nearest atoms' distances, Å": {"O": [1.6, 1.65, 1.65]}, "guest's Bader charge, e": 2.24, "guest's Bader volume, Å³": 8.2, "quanta of the guest's vibrations, meV": [50, 53, 56], "relaxation volume, Å³": 1.5, "strain energy of the fixed cell, eV": 0.0, "atoms around the guest (x y z from it, Å)": "O -1.12 -1.12 -0.21; O -0.71 0.89 1.19; O 0.89 -0.71 1.19; O 1.62 1.62 -0.29; O -0.77 1.04 -1.98; O 1.04 -0.77 -1.98; Ir 0.17 0.17 2.91; Ir -2.08 -2.08 1.32; O -2.96 1.57 -0.34; O 1.57 -2.96 -0.34; O -1.23 -1.23 2.91; Ir -2.10 2.44 1.24; Ir 2.44 -2.10 1.24; Ir 0.18 0.18 -3.45; Ir -2.06 -2.06 -1.91"}}, "at the O vacancy": {"lone vacancy's formation energy, eV": {"r²SCAN": 3.6, "r²SCAN+rVV10": 3.71, "PBEsol": 3.5, "RPBE": 2.9}, "solution energy, with the making of the vacancy, eV": {"from S₂ gas": {"static": {"r²SCAN": 1.83, "r²SCAN+rVV10": 1.78, "PBEsol": 1.68, "RPBE": 1.64}, "with zero-point energies": {"r²SCAN": 1.9, "r²SCAN+rVV10": 1.85, "PBEsol": 1.75, "RPBE": 1.71}}, "from H₂S, leaving H₂": {"static": {"r²SCAN": 2.65, "r²SCAN+rVV10": 2.6, "PBEsol": 2.65, "RPBE": 2.41}, "with zero-point energies": {"r²SCAN": 2.6, "r²SCAN+rVV10": 2.55, "PBEsol": 2.6, "RPBE": 2.37}}}, "binding energy, eV": {"static": {"r²SCAN": 5.5, "r²SCAN+rVV10": 5.42, "PBEsol": 5.12, "RPBE": 5.13}, "with zero-point energies": {"r²SCAN": 5.51, "r²SCAN+rVV10": 5.44, "PBEsol": 5.14, "RPBE": 5.14}}, "agreement": "r²SCAN, r²SCAN+rVV10, PBEsol and RPBE put the static binding energy from 5.12 to 5.50 eV, a spread of 7% of r²SCAN's value.", "log₁₀ of the vacancies per host atom that would trap half of the guests": {"100 °C": {"r²SCAN": -74.4, "r²SCAN+rVV10": -73.5, "PBEsol": -69.4, "RPBE": -69.4}, "400 °C": {"r²SCAN": -41.3, "r²SCAN+rVV10": -40.8, "PBEsol": -38.5, "RPBE": -38.6}, "800 °C": {"r²SCAN": -26.0, "r²SCAN+rVV10": -25.6, "PBEsol": -24.2, "RPBE": -24.2}}, "in r²SCAN": {"form": "The guest is on a site of O, 0.06 Å from its centre.", "guest's nearest atoms' distances, Å": {"Ir": [2.08, 2.12, 2.12], "O": [2.53]}, "guest's Bader charge, e": -0.09, "guest's Bader volume, Å³": 14.4, "quanta of the guest's vibrations, meV": [29, 68, 82], "relaxation volume, Å³": 9.4, "strain energy of the fixed cell, eV": 0.05, "atoms around the guest (x y z from it, Å)": "Ir -1.47 -1.47 0.00; Ir 0.93 0.93 1.65; Ir 0.93 0.93 -1.65; O 1.79 1.79 0.00; O -2.31 -0.57 1.61; O -0.57 -2.31 1.61; O -2.31 -0.57 -1.61; O -0.57 -2.31 -1.61; O -0.46 2.35 1.62; O 2.35 -0.46 1.62; O -0.46 2.35 -1.62; O 2.35 -0.46 -1.62; O 0.04 0.04 3.21; O 0.04 0.04 -3.21; O -2.71 1.74 0.00; O 1.74 -2.71 0.00; Ir -1.34 3.17 0.00; Ir 3.17 -1.34 0.00"}}}, "run_times": ["a perfect crystal, relaxed in r²SCAN in VASP, 3 runs (1 to 6 atoms): 86 to 685 s each on 32 vCPUs (AMD EPYC, Intel Xeon).", "a perfect crystal, relaxed in PBEsol in VASP, 2 runs (1 to 6 atoms): 42 to 514 s each on 32 vCPUs (AMD EPYC).", "a perfect crystal, relaxed in RPBE in VASP, 2 runs (1 to 6 atoms): 52 to 470 s each on 32 vCPUs (AMD EPYC).", "a perfect crystal, relaxed in r²SCAN+rVV10 in VASP, 2 runs (1 to 6 atoms): 92 to 683 s each on 32 vCPUs (AMD EPYC).", "a reference gas, relaxed in r²SCAN in VASP, with its vibrations, 4 runs (2 to 3 atoms): 197 to 478 s each on 16 vCPUs (AMD EPYC).", "a reference gas, relaxed in PBEsol in VASP, with its vibrations, 4 runs (2 to 3 atoms): 159 to 297 s each on 16 vCPUs (AMD EPYC).", "a reference gas, relaxed in RPBE in VASP, with its vibrations, 4 runs (2 to 3 atoms): 90 to 297 s each on 16 vCPUs (AMD EPYC, Intel Xeon).", "a reference gas, relaxed in r²SCAN+rVV10 in VASP, with its vibrations, 4 runs (2 to 3 atoms): 550 to 1,131 s each on 16 vCPUs (AMD EPYC, Intel Xeon).", "single points in r²SCAN and r²SCAN+rVV10 in VASP, with Bader charges by critic2, and r²SCAN's levels on the fine mesh, 9 runs (143 to 145 atoms): 5,963 to 14,223 s each on 32 vCPUs (AMD EPYC, Intel Xeon).", "a PBEsol single point in VASP, on the coarse mesh, 9 runs (143 to 145 atoms): 940 to 1,384 s each on 16 vCPUs (AMD EPYC, Intel Xeon).", "a RPBE single point in VASP, on the coarse mesh, 9 runs (143 to 145 atoms): 1,142 to 1,818 s each on 16 vCPUs (AMD EPYC, Intel Xeon).", "a search for forms and paths with the learned potential PET-MAD-S 1.6, which only proposes structures (145 atoms): 1,913 s on 8 vCPUs (Intel Xeon).", "a search for forms and paths with the learned potential PET-OMat-S 1.0, which only proposes structures (145 atoms): 2,419 s on 8 vCPUs (Intel Xeon).", "the choice of the next runs, with any further paths from the learned potential PET-MAD-S 1.6, 6 runs: 2 to 5 s each on 4 vCPUs (AMD EPYC, Intel Xeon).", "a r²SCAN single point in VASP, to screen a proposed structure, 45 runs (144 to 145 atoms): 746 to 6,826 s each on 16 vCPUs (AMD EPYC, Intel Xeon).", "a r²SCAN relaxation in VASP, with the guest's force constants, 4 runs (144 to 145 atoms): 2,684 to 4,654 s each on 32 vCPUs (AMD EPYC, Intel Xeon).", "a r²SCAN search for a saddle in VASP, with the guest's force constants and a descent to its ends, 4 runs (145 atoms): 6,431 to 10,381 s each on 32 vCPUs (AMD EPYC, Intel Xeon).", "PBEsol single points in VASP, with and without spin, 4 runs (144 to 145 atoms): 1,854 to 3,315 s each on 16 vCPUs (AMD EPYC, Intel Xeon).", "a search for single sites' forms with the learned potential PET-MAD-S 1.6, which only proposes structures, 2 runs (143 atoms): 1,388 to 1,789 s each on 4 vCPUs (AMD EPYC).", "a search for single sites' forms with the learned potential PET-OMat-S 1.0, which only proposes structures, 2 runs (143 atoms): 1,031 to 1,312 s each on 4 vCPUs (AMD EPYC).", "a r²SCAN relaxation in VASP, 2 runs (143 atoms): 1,878 to 2,682 s each on 32 vCPUs (AMD EPYC).", "a search for the guest's forms at a vacancy with the learned potential PET-MAD-S 1.6, which only proposes structures, 4 runs (144 atoms): 343 to 488 s each on 8 vCPUs (AMD EPYC, Intel Xeon).", "a search for the guest's forms at a vacancy with the learned potential PET-OMat-S 1.0, which only proposes structures, 2 runs (144 atoms): 168 to 189 s each on 8 vCPUs (Intel Xeon)."]}